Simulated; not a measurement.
{"material": "AuCd", "structure_type": "space group Pm-3m", "space_group": "Pm-3m (221)", "method": "Plane-wave PAW DFT, on a perfect, fully ordered crystal. r²SCAN, PBEsol and RPBE each relaxed it at 0 K within its space group, and searched its primitive cell for a lower electronic or magnetic state. Each keeps its own lattice. The main method is r²SCAN, whose lattice and moments any further method takes, with no such search. Spin–orbit coupling is left out unless it's named. The values are thermal means at 295 K over the interpolated bands' Fermi surface, of both spins. ρλ is the resistivity times the mean free path if every state has the same path, and at equal specularity and reflection a lower one usually means that walls and grain boundaries cost less. Its mean is that of the mean conductivity. The ballistic conductance is per area of the named plane. Sheets are counted in the double-zone scheme where the space group sticks bands together. These values have no lab check of their own.", "conventional_cell_by_method": {"r²SCAN": {"a_A": 3.3522}, "PBEsol": {"a_A": 3.3176}, "RPBE": {"a_A": 3.4318}}, "primitive_cell_in_r²SCAN": {"vectors_A": [[3.3522, 0.0, 0.0], [0.0, 3.3522, 0.0], [0.0, 0.0, 3.3522]], "fractional_sites": [["Au", 0.0, 0.0, 0.0], ["Cd", 0.5, 0.5, 0.5]]}, "doubts": ["Some of these results are doubtful; see the notes after them."], "by_method": {"r²SCAN": {"rho_lambda_1e-16_ohm_m2": 9.3, "ballistic_conductance_1e15_S_m2": {"(001)": 0.813, "(110)": 0.795, "(111)": 0.826, "mean over all planes": 0.806}, "area_of_both_spins_per_A2": 32.9, "mean_speed_1e5_m_s": 15.9, "states_per_eV_and_atom": 0.243}, "PBEsol": {"rho_lambda_1e-16_ohm_m2": 9.14, "ballistic_conductance_1e15_S_m2": {"(001)": 0.83, "(110)": 0.808, "(111)": 0.84, "mean over all planes": 0.821}, "area_of_both_spins_per_A2": 33.5, "mean_speed_1e5_m_s": 15.3, "states_per_eV_and_atom": 0.249}, "RPBE": {"rho_lambda_1e-16_ohm_m2": 9.56, "ballistic_conductance_1e15_S_m2": {"(001)": 0.793, "(110)": 0.773, "(111)": 0.803, "mean over all planes": 0.784}, "area_of_both_spins_per_A2": 32.0, "mean_speed_1e5_m_s": 14.9, "states_per_eV_and_atom": 0.272}, "r²SCAN with spin–orbit coupling": {"rho_lambda_1e-16_ohm_m2": 9.4, "ballistic_conductance_1e15_S_m2": {"(001)": 0.804, "(110)": 0.786, "(111)": 0.817, "mean over all planes": 0.798}, "area_of_both_spins_per_A2": 32.5, "mean_speed_1e5_m_s": 15.5, "states_per_eV_and_atom": 0.247}, "LAK": {"rho_lambda_1e-16_ohm_m2": 9.34, "ballistic_conductance_1e15_S_m2": {"(001)": 0.808, "(110)": 0.793, "(111)": 0.824, "mean over all planes": 0.803}, "area_of_both_spins_per_A2": 32.7, "mean_speed_1e5_m_s": 16.0, "states_per_eV_and_atom": 0.241}, "TASK": {"rho_lambda_1e-16_ohm_m2": 9.32, "ballistic_conductance_1e15_S_m2": {"(001)": 0.809, "(110)": 0.795, "(111)": 0.825, "mean over all planes": 0.805}, "area_of_both_spins_per_A2": 32.8, "mean_speed_1e5_m_s": 16.9, "states_per_eV_and_atom": 0.23}, "HSE06": {"rho_lambda_1e-16_ohm_m2": 9.32, "ballistic_conductance_1e15_S_m2": {"(001)": 0.809, "(110)": 0.79, "(111)": 0.827, "mean over all planes": 0.804}, "area_of_both_spins_per_A2": 32.8, "mean_speed_1e5_m_s": 17.6, "states_per_eV_and_atom": 0.22}}, "mean_rho_lambda": {"range_across_methods_as_percent_of_their_mean": 4.5, "over_copper's_in_the_same_functional": {"r²SCAN": 1.42, "PBEsol": 1.4, "RPBE": 1.38, "r²SCAN with spin–orbit coupling": 1.43, "LAK": 1.42, "TASK": 1.42, "HSE06": 1.42}}, "sheets_in_r²SCAN_at_0_K_with_at_least_1_percent_of_the_area": [{"copies": 1, "form": "open", "percent_of_the_area": 88.0, "mean_speed_1e5_m_s": 16.1}, {"copies": 1, "form": "closed, around holes", "percent_of_the_area": 12.0, "mean_speed_1e5_m_s": 14.1}], "percent_of_the_projected_states_within_0.1_eV_of_the_Fermi_level_in_r²SCAN": {"Au s": 23, "Au p": 22, "Au d": 11, "Cd s": 22, "Cd p": 21, "Cd d": 1}, "notes_on_the_results": {"doubts": ["Its lattice has imaginary harmonic phonons at 295 K in r²SCAN, PBEsol, RPBE and r²SCAN with spin–orbit coupling, of up to 3.2i meV. Whether the real crystal keeps this structure wasn't calculated."]}, "run_times": ["r²SCAN relaxation of the crystal, with a search for lower electronic states, in the DFT code (2 atoms): 15 s on 32 vCPUs (AMD EPYC).", "PBEsol relaxation of the crystal, with a search for lower electronic states, in the DFT code (2 atoms): 19 s on 32 vCPUs (Intel Xeon).", "RPBE relaxation of the crystal, with a search for lower electronic states, in the DFT code (2 atoms): 12 s on 32 vCPUs (AMD EPYC).", "r²SCAN Fermi surface, in the DFT code (2 atoms): 6 s on 16 vCPUs (Intel Xeon 6975P-C).", "PBEsol Fermi surface, in the DFT code (2 atoms): 8 s on 16 vCPUs (Intel Xeon 6975P-C).", "RPBE Fermi surface, in the DFT code (2 atoms): 18 s on 16 vCPUs (Intel Xeon).", "r²SCAN with spin–orbit coupling Fermi surface, in the DFT code (2 atoms): 12 s on 16 vCPUs (Intel Xeon 6975P-C).", "LAK Fermi surface, in the DFT code (2 atoms): 8 s on 16 vCPUs (Intel Xeon 6975P-C).", "TASK Fermi surface, in the DFT code (2 atoms): 6 s on 16 vCPUs (AMD EPYC).", "HSE06 Fermi surface, in the DFT code (2 atoms): 19 s on 16 vCPUs (Intel Xeon)."]}